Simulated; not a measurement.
{"property": "nucleation of a metal on a surface: a small cluster, flat against heaped", "metal": "Al", "atoms": 2, "substrate": "bare ZrN(100)", "series": ["Al clusters on bare ZrN(100), by the number of atoms", "Clusters of 2 atoms on bare ZrN(100), by the metal", "Clusters of 2 Al atoms, by the substrate"], "slab": "The slab was cut from the bulk crystal, with 4 atomic layers. The lowest 2 are held at the bulk's places. Its cell has 104 atoms. ", "method": "Plane-wave PAW DFT, with a dipole correction, a 3×3 k-mesh and 0.15 eV of Gaussian smearing, from which the energies are extrapolated to none. r²SCAN+rVV10 (cutoff 510 eV) chose the structures. RPBE (510 eV) and PBEsol (510 eV) relaxed those again wherever they give a value, with no wider search. All are on r²SCAN+rVV10's lattice. In the DFT code each final energy had a search for lower electronic states with collinear spins, which doesn't try every magnetic order. There is no spin–orbit, zero-point or thermal term, and no vibrations were calculated. The free atom is in each method's lowest state, which needn't be the real atom's.", "search": "The learned potentials PET-MAD-S v1.6.0 and PET-OMat-S v1.0.0 (with D3) and a third one relaxed 350 random, grown and altered starts, and any that split or came within 4.3 Å of its periodic image was dropped. r²SCAN+rVV10 at 450 eV on a 2×2 k-mesh shifted off Γ began to relax 5 of their low structures, and went on with 1, of which 1 had the full settings. A potential also chose some of the relaxations' steps, but every structure here ends on DFT's own forces (at most 0.06 eV/Å, or 0.08 in the other relaxed methods).", "definitions": "A cluster is heaped if an atom sits on top of others, or stands over 1.2 Å above one and clearly further from the slab, so an upright one counts. Any other is called flat, and can be tilted, puckered or even three-dimensional. Either may be a saddle. One under which a bond of the slab has parted counts apart, as reacted. Reactions, alloying and defects weren't searched for. But for their difference, the energies are of the lower of flat and heaped, and a positive binding is a gain.", "known_errors": "This method missed our own marks against measurements. In r²SCAN+rVV10, dimers' binding on metals had a median error of 47% (0.09 eV; always guessing the measured median gives 34%), too strong in 6 of 14, with the right sign in 10 of 11 changes over 0.1 eV. Lone atoms' binding, nearly all on metals, had a median error of 26% (0.53 eV; always guessing the measured median gives 15%), too strong in 21 of 26, with the right sign in 48 of 62 changes over 0.1 eV. Whether the flat cluster of six is the lower gave the observed wetting in 50 of 59 pairs, and wrongly said 'wets' in 9 and 'does not wet' in 0, while guessing that metals alone are wetted gets 50. No nitride, silica or passivated face was among these. A search of twice the effort from another seed, on 25 random pairs of this sort, ended over 0.1 eV lower for 8 of 129 structures and as much higher for 1 (by at most 1.2 eV, or 11% of that one's binding against free atoms). It found 6 forms that the first hadn't, and missed 3. With a denser mesh (and a metal one layer thicker) or a wider sheet, the binding per atom of 12 clusters of four against free atoms moved by at most 0.09 eV (2%). Heaped less flat moved by at most 0.11 eV (10% of its mean size), but for one case whose new search missed the lowest heap, by 2.0 eV.", "energies_eV": {"binding per atom, against lone adatoms": {"r²SCAN+rVV10": 0.2, "RPBE": 0.25, "PBEsol": 0.28}, "binding of the last atom, against a lone adatom": {"r²SCAN+rVV10": 0.4, "RPBE": 0.49, "PBEsol": 0.55}, "energy per atom over the bulk metal": {"r²SCAN+rVV10": -0.03, "RPBE": 0.22, "PBEsol": 0.17}, "binding per atom, against free atoms": {"r²SCAN+rVV10": 3.77, "RPBE": 2.94, "PBEsol": 3.64}}, "agreement_on_the_sign": {"binding per atom, against lone adatoms": "all 3 methods agree"}, "forms_not_found": {"heaped": "Of the heaped structures that r²SCAN+rVV10 followed, 2 became flat."}, "structures_in_r²SCAN+rVV10": {"surface_cell_ang": [[11.67, 0.0], [0.0, 11.67]], "flat": {"shape": "a line", "raised_atoms": 0, "distances_between_neighbours_ang": [2.94], "each_atom's_nearest_in_the_slab_ang": ["N 1.98", "N 1.98"], "heights_over_the_clean_slab's_highest_atom_but_H_ang": [1.83, 1.83], "largest_move_of_a_slab_atom_but_H_ang": 0.15, "bader_charge_e": 0.17, "atoms'_Hirshfeld_moments_muB": [0.0, 0.0], "moment_of_the_cell_muB": 0.0, "work_function_eV": 3.35, "binding_within_the_cluster_lifted_off_and_frozen_eV": 1.57, "binding_of_that_frozen_cluster_to_the_slab_eV": 5.96, "distance_to_its_periodic_image_ang": 9.4, "atoms_from_its_middle_ang": ["Al -0.81 -1.22 0.00", "Al 0.81 1.22 0.00"], "nearest_slab_atoms_ang": ["N -0.87 -1.31 -1.97", "N 0.87 1.31 -1.97", "Zr 1.44 -0.96 -1.88", "Zr -1.44 0.96 -1.88", "Zr 3.17 1.79 -1.86", "Zr -3.17 -1.79 -1.86", "Zr 0.43 3.62 -1.87", "Zr -0.43 -3.62 -1.87"]}}, "lone_adatom": {"binding_against_the_free_atom_eV": {"r²SCAN+rVV10": 3.57, "RPBE": 2.69, "PBEsol": 3.37}, "in_r²SCAN+rVV10": {"each_atom's_nearest_in_the_slab_ang": ["N 1.96"], "heights_over_the_clean_slab's_highest_atom_but_H_ang": [1.81], "largest_move_of_a_slab_atom_but_H_ang": 0.16, "bader_charge_e": 0.0, "atoms'_Hirshfeld_moments_muB": [0.0], "moment_of_the_cell_muB": 0.0, "work_function_eV": 3.0}}, "free_atom's_unpaired_electrons": {"r²SCAN+rVV10": 1.0, "RPBE": 1.0, "PBEsol": 1.0}, "bulk_metal_cohesive_energy_eV": {"r²SCAN+rVV10": 3.74, "RPBE": 3.16, "PBEsol": 3.81}, "clean_slab_in_r²SCAN+rVV10": {"work_function_eV": 2.29}, "run_times": ["relaxations with a learned potential, and not DFT, 3 runs (105 to 106 atoms): 4 to 5 s each on one shared H100.", "search for a cluster's structures on the learned potential PET-MAD-S v1.6.0, 2 runs (105 to 106 atoms): 196 to 398 s each on 8 vCPUs (AMD EPYC).", "search for a cluster's structures on the learned potential PET-OMat-S v1.0.0, 2 runs (105 to 106 atoms): 158 to 333 s each on 8 vCPUs (AMD EPYC).", "r²SCAN+rVV10 points of a first look at a cluster, in the DFT code, 2 runs (105 to 106 atoms): 169 to 178 s each on 8 vCPUs (AMD EPYC 9755).", "r²SCAN+rVV10 points of a first look at a cluster (first steps chosen on PET-MAD-S v1.6.0, corrected to them), in the DFT code, 2 runs (105 to 106 atoms): 246 to 348 s each on 8 vCPUs (AMD EPYC 9755, Intel Xeon).", "r²SCAN+rVV10 points of a first look at a cluster (first steps chosen on PET-OMat-S v1.0.0, corrected to them), in the DFT code, 5 runs (105 to 106 atoms): 112 to 179 s each on 8 vCPUs (AMD EPYC, AMD EPYC 9755, Intel Xeon).", "r²SCAN+rVV10 points that relax a cluster, with the search for lower states (first steps chosen on PET-OMat-S v1.0.0, corrected to them), in the DFT code (106 atoms): 1,549 s on 32 vCPUs (AMD EPYC 9755).", "RPBE points that relax a cluster, with the search for lower states (first steps chosen on PET-OMat-S v1.0.0, corrected to them), in the DFT code (106 atoms): 271 s on 32 vCPUs (AMD EPYC).", "PBEsol points that relax a cluster, with the search for lower states (first steps chosen on PET-OMat-S v1.0.0, corrected to them), in the DFT code (106 atoms): 502 s on 32 vCPUs (AMD EPYC 9755).", "r²SCAN+rVV10 single points of a cluster lifted off its slab, with the search for lower states, in the DFT code (2 atoms): 139 s on 8 vCPUs (Intel Xeon).", "r²SCAN+rVV10 relaxation of a clean slab (104 atoms): 687 s on 16 vCPUs (AMD EPYC).", "test of whether clusters break a slab's bonds, on the learned potential PET-MAD-S v1.6.0 (108 atoms): 218 s on 4 vCPUs (AMD EPYC).", "test of whether clusters break a slab's bonds, on the learned potential PET-OMat-S v1.0.0 (108 atoms): 133 s on 4 vCPUs (AMD EPYC).", "drawing of a cluster's random starts, 14 runs (105 to 110 atoms): 3 to 6 s each on 4 vCPUs (AMD EPYC, Intel Xeon).", "r²SCAN+rVV10 points that relax a cluster, with the search for lower states (first steps chosen on PET-MAD-S v1.6.0, corrected to them), in the DFT code (105 atoms): 1,138 s on 32 vCPUs (AMD EPYC 9755).", "RPBE relaxation of a clean slab, 2 runs (104 atoms): 42 to 784 s each on 16 vCPUs (AMD EPYC).", "RPBE points that relax a cluster, with the search for lower states (first steps chosen on PET-MAD-S v1.6.0, corrected to them), in the DFT code (105 atoms): 378 s on 32 vCPUs (Intel Xeon).", "PBEsol relaxation of a clean slab, 2 runs (104 atoms): 45 to 915 s each on 16 vCPUs (AMD EPYC).", "PBEsol points that relax a cluster, with the search for lower states (first steps chosen on PET-MAD-S v1.6.0, corrected to them), in the DFT code (105 atoms): 618 s on 32 vCPUs (AMD EPYC 9755).", "r²SCAN+rVV10 single point of a clean slab, with the search for lower states, in the DFT code (104 atoms): 641 s on 16 vCPUs (AMD EPYC).", "r²SCAN+rVV10 states of a free atom in the DFT code (1 atoms): 249 s on 8 vCPUs (AMD EPYC).", "r²SCAN+rVV10 relaxation of a bulk metal in the DFT code (1 atoms): 8 s on 8 vCPUs (AMD EPYC).", "RPBE single point of a clean slab, with the search for lower states, in the DFT code (104 atoms): 380 s on 16 vCPUs (AMD EPYC).", "RPBE states of a free atom in the DFT code (1 atoms): 42 s on 8 vCPUs (AMD EPYC).", "RPBE relaxation of a bulk metal in the DFT code (1 atoms): 9 s on 8 vCPUs (AMD EPYC).", "PBEsol single point of a clean slab, with the search for lower states, in the DFT code (104 atoms): 379 s on 16 vCPUs (AMD EPYC).", "PBEsol states of a free atom in the DFT code (1 atoms): 78 s on 8 vCPUs (AMD EPYC).", "PBEsol relaxation of a bulk metal in the DFT code (1 atoms): 6 s on 8 vCPUs (AMD EPYC)."]}